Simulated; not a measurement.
{"reaction": "Ir(CH2CHCH2)(CO)3 + HI → IrI(CO)3 + CH3CHCH2", "what": "Protolysis in the gas: the I of HI takes the place of CH2CHCH2 on Ir, and that leaves with its H.", "abbreviations": {"CH2CHCH2": "allyl"}, "about": "One reaction of two uncharged molecules in the gas. The first is a precursor for atomic layer or chemical vapour deposition, a fragment of one or the product of its earlier exchanges, and the other a co-reactant, etchant, by-product or radical that it may meet. Such reactions run where doses overlap, and are only analogues of those on a surface. The reaction was listed by rule, so the same pair may react faster in another way, and its molecules may never have been made. Each is taken as a monomer, though some, such as BH3 and many of Al's, dimerise. Formulas show which atoms are joined, and no multiple bonds.", "method": {"program": "PySCF 2.15.1, in Gaussian basis sets with density fitting. Elements beyond Kr have scalar-relativistic core potentials, and lighter ones no relativity.", "search": "The learned potential OrbMol-v2 searched each molecule's shapes, conformers and spins. It sought the path from random guesses with the bonds half made, and by drawing the free molecules together, and followed each saddle down on both sides. Isomers of one complex are taken to interconvert freely.", "structures": "The lowest few forms of each molecule and the lowest path's saddles were relaxed in ωB97X-D3(BJ), in def2-TZVP with def2-SVP on C and H. So were that path's intermediates, and the reactants' complex and the deepest one where the potential binds them by over 34 kJ/mol, in one whole spin. That functional also gave the harmonic vibrations (by finite differences), the dipoles, the Mayer bond orders and the Hirshfeld charges, whose free atoms are spherical, spin-restricted Hartree–Fock ones.", "energies": "Single points on those structures in def2-TZVPD, with no counterpoise correction. ωB97M-V is the main method, and each molecule has the spin that is lowest in it. Open shells are unrestricted, and so is a singlet saddle, pair's complex or molecule with a partly filled d shell, where ωB97X-D3(BJ) finds that lower. Those states were tested for stability only in that functional, from which the others start. The d⁰ molecules of Cr, Ru and Os were tested too, unless a doubt says otherwise, but are taken as open shells only where all four functionals prefer that by 8 kJ/mol or more, since exact exchange favours it. Other singlet molecules are restricted and untested. r²SCAN has no exact exchange, and usually puts barriers too low. Spin–orbit coupling is left out, but for the levels of free O, OH and halogen atoms, which are from separate first-order PBE0 runs in our DFT code.", "CCSD(T)": "On restricted Hartree–Fock orbitals with a frozen core, in def2-TZVPP, plus MP2's change on going to def2-QZVPP. It isn't extrapolated to a complete basis. Transition metals' outer s and p shells, and the d shells of Ga to Br and In to I, are correlated in these valence bases with no counterpoise correction, which overbinds their saddles and complexes (by up to 26 kJ/mol, or 39%, in a few tests in MP2).", "thermal_terms": "Ideal gases at 1 bar, of rigid rotors with unscaled harmonic vibrations, each in one conformer. The entropy of modes under about 100 cm⁻¹ is damped by Grimme's formula. All the methods share these terms.", "rates": "Transition-state theory from the free reactants over each saddle, with Eckart's tunnelling. That is in series with their meeting, as hard spheres 5 Å across, and with the products' parting, by detailed balance with such a meeting (or for a single product, with its falling apart at kT/h). They're forward rates, in the limit of high pressure, with any complex in a steady state. An error of 10 kJ/mol changes one eightfold at 300 °C. The shared entropies' error can be tenfold too, and isn't in the spread."}, "known_errors": ["Against measurements on small molecules, ωB97M-V missed three of our five marks. Its reaction enthalpies are off by 7 kJ/mol on average (8%) in 27 cases with no transition metal, which passed, and by 20 (24%) in 14 with one, which missed. Its 16 rates of abstraction are off threefold on average, which passed. Its 12 other rates are off twentyfold, and their changes between like cases by 106%, which missed. The worst are its only two of transition metals: Ti(NMe2)4 with NH3 is ten million times too slow, for no known reason, and Fe(CO)4 with H2, which changes spin, 20,000 times too fast. Its 20 activation energies are off by 7 kJ/mol (42%), which missed. In that order CCSD(T), which lacks that Ti case, is off by 6%, 16%, elevenfold, eightfold and 21%. Four more cases have no calculated rate. Nearly all the rates are of silanes and germanes, and none is of Mo, W, Ru, Rh or Ir, nor of an exchange between centres, a silylation, an addition to an oxo or a transfer of O.", "In 47 random cases with a rate, most of them small, a separate search from other random starts gave one over ten times higher in 1 (2%), by 300,000 times, and over ten times lower in 2.", "DFT refines only the potential's lowest saddle for a stage, unless that fails. "], "molecules": {"Ir(CH2CHCH2)(CO)3": {"spin": "singlet", "reacting_bonds": ["Ir–C 2.13 Å, order 0.48; summed over that group's 3 donor atoms, 1.79"], "charges_e": ["Ir +0.07"], "dipole_D": 1.85, "symmetry_number": 1}, "HI": {"spin": "singlet", "reacting_bonds": ["H–I 1.61 Å, order 0.99"], "dipole_D": 0.51, "symmetry_number": 1}, "IrI(CO)3": {"spin": "singlet", "reacting_bonds": ["Ir–I 2.62 Å, order 0.75"], "charges_e": ["Ir -0.04"], "dipole_D": 2.47, "symmetry_number": 2}, "CH3CHCH2": {"spin": "singlet", "reacting_bonds": ["H–C 1.10 Å, order 0.96"], "dipole_D": 0.39, "symmetry_number": 1}}, "reaction_enthalpy_at_298_K_kJ_mol": {"ωB97M-V": -90.8, "PW6B95-D3(BJ)": -102.2, "PBE0-D3(BJ)": -89.3, "r²SCAN-D4": -85.2, "CCSD(T)": -89.1, "range": "17.0 kJ/mol, 19% of their mean size", "signs": "agree"}, "of_which_zero_point_kJ_mol": 10.1, "reaction_entropy_at_298_K_J_mol_K": 39.0, "ωB97M-V_reaction_free_energy_at_1_bar_kJ_mol": {"100 °C": -105.3, "200 °C": -109.0, "300 °C": -112.4, "400 °C": -115.7}, "paths": [{"whole_spin": "singlet", "tries": 176, "path": "The lowest found. A lower one may exist.", "stages": [{"saddle_between": "the reactants' complex and the products' complex, by descents in DFT", "imaginary_mode_cm-1": "191i", "enthalpy_over_the_free_reactants_at_298_K_kJ_mol": {"ωB97M-V": 31.8, "PW6B95-D3(BJ)": 20.6, "PBE0-D3(BJ)": 8.5, "r²SCAN-D4": 6.6, "range": "25.2 kJ/mol, 149% of their mean size", "signs": "agree"}, "of_which_zero_point_kJ_mol": 1.0, "entropy_at_298_K_J_mol_K": -146.6, "parting": ["Ir–C 2.20 Å, order 0.68; summed over that group's 3 donor atoms, 0.75", "H–I 1.71 Å, order 0.73"], "forming": ["Ir–I 2.79 Å, order 0.35", "H–C 1.72 Å, order 0.21"], "charge_on_the_first_reactants_atoms_e": -0.05, "structure_Å": "Ir 0.00 0.00 0.00; C -1.11 -2.89 -2.46; H -1.31 -2.99 -3.53; H -1.77 -3.45 -1.78; C 0.02 -2.30 -2.00; H 0.68 -1.84 -2.75; C 0.37 -2.09 -0.59; H 1.44 -2.26 -0.43; H -0.20 -2.77 0.06; C -0.04 -0.72 1.78; O 0.05 -1.19 2.82; C -0.24 1.81 0.58; O -0.39 2.89 0.92; C 1.27 0.48 -1.34; O 2.10 0.72 -2.09; I -2.57 -0.17 -1.05; H -1.94 -1.46 -1.99"}], "lowest_complexes_found": [{"what": "the products' complex", "enthalpy_over_the_free_reactants_at_298_K_kJ_mol": {"ωB97M-V": -127.9, "PW6B95-D3(BJ)": -125.0, "PBE0-D3(BJ)": -131.1, "r²SCAN-D4": -122.8, "range": "8.3 kJ/mol, 7% of their mean size", "signs": "agree"}, "entropy_at_298_K_J_mol_K": -143.8, "parting": ["Ir–C 2.16 Å, order 0.67; summed over that group's 3 donor atoms, 1.29", "H–I 3.41 Å, order 0.00"], "forming": ["Ir–I 2.70 Å, order 0.60", "H–C 1.10 Å, order 0.97"], "charge_on_the_first_reactants_atoms_e": 0.24}]}], "rates": {"°C": [100, 200, 300, 400], "log10_rate_constant_cm3_per_molecule_and_s": {"ωB97M-V": [-18.6, -17.5, -16.8, -16.3], "PW6B95-D3(BJ)": [-17.0, -16.3, -15.8, -15.4], "PBE0-D3(BJ)": [-15.3, -14.9, -14.7, -14.5], "r²SCAN-D4": [-15.1, -14.7, -14.5, -14.3], "range": [3.5, 2.8, 2.3, 2.0]}, "ωB97M-V_log10_chance_per_collision": [-8.9, -7.9, -7.3, -6.8], "ωB97M-V_limited_at_300_°C_by": "a saddle", "ωB97M-V_tunnelling_factor_at_the_highest_saddle": [1.0, 1.0, 1.0, 1.0]}, "doubts": ["Some of these results are doubtful; see the notes after them."], "notes_on_the_results": {"doubts": ["On the potential the singlet saddle's descent towards the reactants stops in a strained form, about 33 kJ/mol over them. The way between the two wasn't sought, so the barrier may be higher."]}, "run_times": ["search over shapes, conformers and spins, with the learned potential OrbMol-v2, 4 runs (2 to 15 atoms): 7 to 67 s each on 4 vCPUs (AMD EPYC, Intel Xeon).", "ωB97X-D3(BJ) relaxations and vibrations, and single points in four functionals, in PySCF (15 atoms): 1,408 s on 8 vCPUs (AMD EPYC).", "ωB97X-D3(BJ) relaxations and vibrations, and single points in four functionals, in PySCF, 2 runs (2 to 9 atoms): 11 to 117 s each on 4 vCPUs (AMD EPYC).", "ωB97X-D3(BJ) relaxations and vibrations, and single points in four functionals, in PySCF (8 atoms): 2,636 s on 16 vCPUs (AMD EPYC).", "search for a reaction's path, with the learned potential OrbMol-v2, 2 runs (17 atoms): 632 to 841 s each on 16 vCPUs (AMD EPYC).", "ωB97X-D3(BJ) saddle search and vibrations, and single points in four functionals, in PySCF (17 atoms): 2,699 s on 16 vCPUs (AMD EPYC).", "ωB97X-D3(BJ) relaxation of a complex, its vibrations, and single points in four functionals, in PySCF (17 atoms): 1,290 s on 16 vCPUs (AMD EPYC).", "CCSD(T) in a triple-zeta basis, and MP2 in that and a quadruple-zeta one, in PySCF (15 atoms): 4,898 s on 32 vCPUs (AMD EPYC).", "CCSD(T) in a triple-zeta basis, and MP2 in that and a quadruple-zeta one, in PySCF, 2 runs (2 to 9 atoms): 5 to 78 s each on 4 vCPUs (AMD EPYC, Intel Xeon).", "CCSD(T) in a triple-zeta basis, and MP2 in that and a quadruple-zeta one, in PySCF (8 atoms): 2,208 s on 16 vCPUs (AMD EPYC)."]}